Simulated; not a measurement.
{"property": "ideal tensile strength", "host": "WC", "host_structure": "WC-type", "load": "tension along [2 -1 -1 0]", "hydrostatic_pressure_GPa": 4, "series": ["The ideal strength of WC-type WC in tension along [2 -1 -1 0], by pressure"], "definition": "The crystal is stretched along [2 -1 -1 0], which is z, with its atoms and the other five stresses relaxed. The x axis is along [0 0 0 1]. The pressure, which is negative in tension, is applied first and kept. Strains are from that state, and stresses are beyond it. The ideal strength is the first peak of the true stress against the engineering strain, along a path that keeps the cell's periodicity and the symmetry that the load leaves. It is an upper bound for a crystal with no defects, and real ones usually fail far below it.", "method": "r²SCAN, PBEsol and RPBE each relaxed the crystal and followed its own path, in VASP 6.6.1 (a patched build), in a cell of 2 atoms with 9,261 k-points and Methfessel–Paxton smearing of 0.2 eV. All values are from plane waves to 600 eV and the PAW datasets W_sv_GW and C_GW_new. Stresses were corrected for the basis's Pulay stress. An optimiser of ours relaxed whatever the load's symmetry leaves free, until what was left should change the stress by about 1% or 0.02 GPa, though a point, even the peak, can be some 6% high where the crystal is about to give way. The highest point was then nudged, within that symmetry, and relaxed again more tightly. A fall of under 2% or 0.12 GPa isn't counted as a peak. The peak is the highest calculated point, so its strain can be off by half a step, and its stress can be about 2% low. The runs had no spin, and at the highest stress a start from parallel moments found no lower state. r²SCAN's path was tested near its highest stress, and further back if it was unstable there. The test took the phonons by finite displacements (Phonopy), at the 16 wavevectors of a supercell of 32 atoms with 216 k-points, and long waves in every direction from the elastic constants under that stress. It misses instabilities at other wavevectors, and any that has healed by that strain. Wavevectors are in the conventional cell's reciprocal vectors. There is no spin–orbit coupling, zero-point motion or temperature.", "known_errors": "Values of this sort haven't been checked against measurements. In a sample of cases, a finer k-mesh with less smearing moved most peaks by under 1%, but several metals' by up to 7%. Where a curve pauses, the mesh can also decide whether that pause counts as the first peak, and so change the value severalfold. Single points in a second code, our DFT code, on the same structures gave most peak stresses within 2%, and all over 1 GPa within 6%. A metal's first slope is less certain than its peak. ", "peak_stress_GPa": {"r2SCAN": 70.3, "PBEsol": 67.9, "RPBE": 63.6}, "agreement": "The methods span 6.7 GPa, or 10% of their mean size.", "strain_at_the_peak_percent": {"r2SCAN": 25.0, "PBEsol": 22.5, "RPBE": 22.5}, "how_the_path_ends": {"r2SCAN, PBEsol and RPBE": "The stress passes through a smooth peak."}, "earlier_instability": "In r²SCAN no tested phonon or long wave is clearly unstable at a strain of 20.0%, where the stress is 98% of its highest.", "unstrained_crystal": {"space_group": "P-6m2 (187)", "conventional_cell_to_which_the_indices_refer": {"r2SCAN": {"a_ang": 2.902, "c_ang": 2.828, "gamma": 120.0}, "PBEsol": {"a_ang": 2.889, "c_ang": 2.82, "gamma": 120.0}, "RPBE": {"a_ang": 2.922, "c_ang": 2.849, "gamma": 120.0}}, "structure_r2SCAN": {"cell_ang": [[0.0, 0.0, 2.902], [0.0, -2.513, -1.451], [2.828, 0.0, 0.0]], "atoms_ang": ["W 0.000 0.000 0.000", "C 1.414 -1.675 0.000"]}}, "path_r2SCAN": {"columns": ["strain_percent", "stress_GPa", "enthalpy_meV_per_atom", "volume_change_percent", "strain_along_x_percent", "strain_along_y_percent", "the_W–C_bond_that_stretches_most_ang"], "rows": ["0.0 | -0.01 | 0.0 | 0.0 | 0.0 | 0.0 | 2.192", "1.0 | 6.32 | 2.0 | 0.6 | -0.1 | -0.3 | 2.198", "2.5 | 15.2 | 12.4 | 1.4 | -0.3 | -0.8 | 2.207", "5.0 | 27.9 | 46.8 | 2.7 | -0.6 | -1.5 | 2.224", "7.5 | 39.0 | 99.2 | 4.1 | -0.9 | -2.3 | 2.242", "10.0 | 48.4 | 167.1 | 5.5 | -1.2 | -2.9 | 2.261", "12.5 | 55.5 | 246.6 | 6.7 | -1.5 | -3.7 | 2.279", "15.0 | 61.1 | 335.1 | 7.7 | -1.8 | -4.7 | 2.297", "17.5 | 65.6 | 430.2 | 8.8 | -2.0 | -5.5 | 2.317", "20.0 | 68.9 | 529.9 | 9.9 | -2.2 | -6.4 | 2.338", "22.5 | 70.3 | 631.7 | 10.5 | -2.4 | -7.5 | 2.355", "25.0 | 70.3 | 733.1 | 10.9 | -2.7 | -8.8 | 2.372", "27.5 | 69.7 | 831.8 | 11.1 | -3.0 | -10.2 | 2.39", "30.0 | 65.1 | 924.0 | 9.9 | -3.3 | -12.6 | 2.398"]}, "tests_of_stability_r2SCAN": {"columns": ["strain_percent", "lowest_phonon", "stiffness_of_the_softest_long_wave_GPa"], "rows": ["20.0 | 3.49 THz at q = (0, 0, 0.5) | 48.1"]}, "path_PBEsol_strain_percent_and_stress_GPa": "0.0 -0.01; 1.0 6.24; 2.5 14.9; 5.0 27.5; 7.5 38.2; 10.0 47.3; 12.5 54.4; 15.0 59.9; 17.5 64.2; 20.0 67.0; 22.5 67.9; 23.8 67.8; 25.0 67.1; 26.2 66.2; 27.5 64.6", "path_RPBE_strain_percent_and_stress_GPa": "0.0 -0.02; 1.0 5.85; 2.5 14.0; 5.0 25.7; 7.5 35.8; 10.0 44.2; 12.5 50.7; 15.0 55.7; 17.5 59.7; 20.0 62.5; 22.5 63.6; 25.0 63.6; 27.5 62.9; 30.0 58.9", "at_the_highest_stress_r2SCAN": {"space_group": "Amm2 (38)", "stresses_xx_yy_zz_yz_xz_xy_GPa_tension_positive": [0.0, -0.01, 70.3, 0.0, 0.0, 0.0], "bonds_in_the_cell_with_their_lengths_unstrained_and_here_ang": ["4 W–C: 2.19 to 2.37", "2 W–C: 2.19 to 2.13"], "structure": {"cell_ang": [[0.0, 0.0, 3.627], [0.0, -2.291, -1.813], [2.752, 0.0, 0.0]], "atoms_ang": ["W 0.000 0.048 0.000", "C 1.376 -1.575 0.000"]}}, "run_times": ["r²SCAN relaxation of the crystal, in VASP, 2 runs (2 atoms): 126 to 256 s each on 16 vCPUs (AMD EPYC).", "r²SCAN relaxations along the path, in VASP (2 atoms): 1,353 s on 16 vCPUs (AMD EPYC).", "r²SCAN single point at the peak, and a trial of moments, in VASP (2 atoms): 266 s on 16 vCPUs (AMD EPYC).", "r²SCAN phonons and stiffness of the unstrained crystal, in VASP (32 atoms): 1,684 s on 32 vCPUs (Intel Xeon).", "r²SCAN phonons and stiffness of the strained crystal, in VASP (32 atoms): 5,179 s on 32 vCPUs (AMD EPYC).", "PBEsol relaxation of the crystal, in VASP (2 atoms): 69 s on 16 vCPUs (AMD EPYC).", "PBEsol relaxations along the path, in VASP (2 atoms): 1,049 s on 16 vCPUs (AMD EPYC).", "RPBE relaxation of the crystal, in VASP (2 atoms): 50 s on 16 vCPUs (AMD EPYC).", "RPBE relaxations along the path, in VASP (2 atoms): 543 s on 16 vCPUs (AMD EPYC)."]}